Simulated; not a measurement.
{"material": "P-3m1 SnSe₂(0001) on Ibam Ba₂ZnSb₂(110)", "family": "junctions of semiconductors and insulators", "design": {"substrate": "Ba2ZnSb2", "film": "SnSe2", "fit": 1}, "method": "One abrupt interface between two stoichiometric slabs in vacuum, at 0 K, with the film strained to the substrate. Indices are on the axes of each space group's standard setting. Each crystal was relaxed beforehand in r²SCAN+rVV10 in VASP. The learned potential PET-MAD ranked its faces and endings, and with D3 chose the arrangement, and but for magnetic metals and some other magnets set the film's thinning and inner displacements and each slab's far face, which DFT holds as they are. r²SCAN+rVV10 in our DFT code (PAW, 480 eV, dipole correction) relaxed up to 6 Å on each side of the interface, and the same atoms of each slab alone, for up to three pairs of endings. The values are those of the pair with the highest work of separation less the cost of its two cuts, which is the potential's less what the bare slabs gain in DFT. Band edges are those of the unstrained bulk crystals in HSE06, plus any spin–orbit shift from r²SCAN in VASP, lined up by the atoms' potentials in each slab's middle, and followed to the interface along any field there.", "check_against_measurements": {"summary": "The valence offsets were compared with published measurements on 103 pairs, whatever face was measured, and the conduction offsets on 40, many of them derived from measured gaps. They were 0.91 and 0.93 eV off (root mean square). Half of the valence offsets were within 0.38 eV, but 19 missed by over 1 eV, and the worst by 3.9 eV. Sorted afterwards, those with a face that is said to be made neutral by a partly filled plane, or with a warning of a field, did no better than predicting no change, and those with a gap of over 6 eV were about 1.2 eV off. The work and the dipole are unchecked. About a fifth of the library was added after this comparison: most of its magnets, ordered alloys and semimetals, every crystal of over 24 atoms, and those with Pr, Nd or a noble gas.", "properties": {"valence offset": {"bar": "missed, with a mean error in a change of 0.92 eV, against a bar of 0.35 and 1.76 for predicting no change", "least_change_taken_as_resolved": "0.95 eV"}, "conduction offset": {"bar": "missed, with a mean error in a change of 0.70 eV, against a bar of 0.35 and 1.42 for predicting no change", "least_change_taken_as_resolved": "0.95 eV"}}}, "known_limit": "Our DFT code often warns that a k-mesh, which is shifted off Γ, lacks the crystal's symmetry. For 107 bulk crystals with that warning, the HSE06 gaps were within 0.1 eV of VASP's. Its effect on the slabs is untested.", "warnings": ["Nothing tests how far the two crystals would react in time, or whether this interface could be grown. Other faces, endings or oxygen contents can give very different values."], "caution": "Some of these results are doubtful; see the notes after them.", "substrate": {"formula": "Ba2ZnSb2", "space_group": "Ibam", "lattice_lengths_A": [7.205, 14.174, 6.968], "face": "(110)", "cells_in_the_ending": 1, "outer_planes_before_relaxing": "Ba, Sb at 0.8 Å, Ba at 1.8 Å, Sb at 2.2 Å", "on_the_relaxed_bare_face": "each element's outermost atom lies at a depth of 0.0 Å for Ba, 0.5 Å for Sb and 2.6 Å for Zn", "hse06_gap_eV": 0.62, "r2scan_rvv10_gap_without_spin_orbit_coupling_eV": 0.56, "spin_orbit_coupling_included": true, "bare_ionisation_energy_eV": 2.6, "bare_electron_affinity_eV": 1.99}, "film": {"formula": "SnSe2", "space_group": "P-3m1", "lattice_lengths_A": [3.835, 3.835, 6.22], "face": "(0001)", "cells_in_the_ending": 1, "outer_planes_before_relaxing": "Se, Sn at 1.6 Å", "on_the_relaxed_bare_face": "each element's outermost atom lies at a depth of 0.0 Å for Se and 1.5 Å for Sn", "note": "The lattice lengths are the unstrained crystal's, and the bare levels the strained film's.", "hse06_gap_eV": 1.27, "r2scan_rvv10_gap_without_spin_orbit_coupling_eV": 0.89, "spin_orbit_coupling_included": true, "bare_ionisation_energy_eV": 6.59, "bare_electron_affinity_eV": 5.32}, "fit": "8 cells of SnSe₂(0001) on 2 of Ba₂ZnSb₂(110), with [1-100] along [001], in 110.8 Å² and 176 atoms; the film is strained by +4.9% and +3.7% in the plane and −4.3% along its normal", "values": {"valence_offset_eV": -1.04, "conduction_offset_eV": -0.38, "work_of_separation_J_per_m2": 0.76, "shortest_distance_across_A": 2.62, "interface_dipole_eV": 2.95, "alignment": "staggered (type II), with the lower conduction edge in SnSe₂ and the higher valence edge in Ba₂ZnSb₂"}, "standard_errors": {"valence_offset_eV": 0.2, "conduction_offset_eV": 0.2, "interface_dipole_eV": 0.2}, "definitions": {"valence_offset_eV": "The film's valence edge less the substrate's.", "conduction_offset_eV": "The film's conduction edge less the substrate's.", "work_of_separation_J_per_m2": "The energy to part the interface into two relaxed slabs, with the film still strained.", "shortest_distance_across_A": "The shortest distance between an atom of the substrate and one of the film.", "interface_dipole_eV": "How far joining raises the film's levels against the substrate's, from where a common vacuum level puts them.", "standard_errors": "Rough allowances for tied endings, a field in a slab, charge in r²SCAN's bands or a semimetal's gap on the k-mesh. They aren't statistical, and leave out the method's own error."}, "search": ["the learned potential PET-MAD, with D3's dispersion, relaxed 32 placings, and has a work of separation of 0.81 J/m² for this one", "Ba₂ZnSb₂ ends, before relaxing and in one cell of its face, in Ba, Sb at 0.8 Å, Ba at 1.8 Å, Sb at 2.2 Å", "SnSe₂ ends, before relaxing and in one cell of its face, in Se, Sn at 1.6 Å"], "other_endings": [], "bonding": "shortest distance across 2.62 Å (Se–Sb, the film's atom first); contacts within 1.17 times their covalent radii and 0.7 Å of both atoms' shortest: Se–Sb 0.9 per nm² at 2.62 Å, Se–Ba 9.9 per nm² at 3.08–3.63 Å, Sn–Ba 0.9 per nm² at 3.45 Å", "structure": {"cell_A": [[6.968, 0.0, 0.0], [0.0, 15.9, 0.0], [0.0, 0.0, 60.48]], "symbols": "Ba Sb Ba Sb Zn Zn Sb Ba Sb Ba Ba Sb Ba Sb Zn Zn Sb Ba Sb Ba Ba Sb Ba Sb Zn Zn Sb Ba Sb Ba Ba Sb Ba Sb Zn Zn Sb Ba Sb Ba Ba Sb Ba Sb Zn Zn Sb Ba Sb Ba Ba Sb Ba Sb Zn Zn Sb Ba Sb Ba Ba Sb Ba Sb Zn Zn Sb Ba Sb Ba Ba Sb Ba Sb Zn Zn Sb Ba Sb Ba Se Sn Se Se Sn Se Se Sn Se Se Sn Se Se Sn Se Se Sn Se Se Sn Se Se Sn Se Se Sn Se Se Sn Se Se Sn Se Se Sn Se Se Sn Se Se Sn Se Se Sn Se Se Sn Se Se Sn Se Se Sn Se Se Sn Se Se Sn Se Se Sn Se Se Sn Se Se Sn Se Se Sn Se Se Sn Se Se Sn Se Se Sn Se Se Sn Se Se Sn Se Se Sn Se Se Sn Se Se Sn Se", "substrate_atoms": 80, "positions_from_the_learned_potential_A": [[6.97, 1.15, 6.56], [3.48, 1.13, 7.12], [3.48, 4.51, 8.19], [6.97, 3.84, 8.53], [1.8, 1.83, 9.19], [5.16, 1.83, 9.19], [3.48, 7.71, 9.73], [6.97, 7.02, 10.09], [3.48, 2.56, 11.19], [6.97, 2.6, 11.91], [3.48, 5.77, 12.77], [6.97, 5.8, 13.52], [3.48, 1.28, 14.52], [6.97, 0.65, 14.94], [5.23, 6.53, 15.55], [1.74, 6.53, 15.55], [3.48, 4.46, 16.16], [0.0, 3.83, 16.58], [6.97, 7.25, 17.58], [3.48, 7.29, 18.34], [3.48, 2.51, 19.19], [6.97, 2.54, 19.94], [6.97, 5.96, 20.95], [3.48, 5.33, 21.36], [5.23, 3.26, 21.97], [1.74, 3.26, 21.97], [3.48, 1.2, 22.58], [0.0, 0.57, 23.0], [6.97, 3.99, 24.0], [3.48, 4.02, 24.76], [0.0, 7.19, 25.61], [3.38, 7.27, 26.47], [0.05, 2.67, 27.42], [3.54, 2.03, 27.74], [5.37, 15.68, 28.26], [1.73, 15.66, 28.32], [6.88, 5.79, 29.01], [3.47, 5.07, 30.02], [0.09, 0.59, 30.21], [3.68, 0.67, 30.93], [3.48, 9.1, 6.56], [6.97, 9.08, 7.12], [6.97, 12.46, 8.19], [3.48, 11.79, 8.53], [5.28, 9.78, 9.19], [1.68, 9.78, 9.19], [6.97, 15.66, 9.73], [3.48, 14.97, 10.09], [6.97, 10.51, 11.19], [3.48, 10.55, 11.91], [0.0, 13.72, 12.77], [3.48, 13.75, 13.52], [6.97, 9.23, 14.52], [3.48, 8.6, 14.94], [1.74, 14.48, 15.55], [5.23, 14.48, 15.55], [6.97, 12.41, 16.16], [3.48, 11.78, 16.58], [3.48, 15.2, 17.58], [6.97, 15.24, 18.34], [0.0, 10.46, 19.19], [3.48, 10.49, 19.94], [3.48, 13.91, 20.95], [6.97, 13.28, 21.36], [1.74, 11.21, 21.97], [5.23, 11.21, 21.97], [6.97, 9.15, 22.58], [3.48, 8.52, 23.0], [3.48, 11.94, 24.0], [6.97, 11.97, 24.76], [3.48, 15.14, 25.61], [0.05, 15.19, 26.2], [3.37, 10.69, 27.44], [6.83, 10.01, 27.89], [1.52, 7.83, 28.45], [5.29, 7.76, 28.29], [3.55, 13.79, 28.9], [6.77, 13.04, 30.35], [3.32, 8.58, 30.24], [6.66, 8.56, 31.23], [4.16, 0.63, 53.92], [3.01, 14.54, 52.41], [5.34, 14.54, 50.89], [4.18, 0.62, 48.01], [3.03, 14.53, 46.49], [5.36, 14.53, 44.97], [4.18, 0.62, 42.06], [3.03, 14.53, 40.54], [5.36, 14.53, 39.02], [4.16, 0.63, 36.33], [3.01, 14.57, 34.79], [5.29, 14.69, 33.17], [4.16, 4.61, 53.92], [3.01, 2.62, 52.41], [5.34, 2.62, 50.89], [4.18, 4.59, 48.01], [3.03, 2.61, 46.49], [5.36, 2.61, 44.97], [4.18, 4.59, 42.06], [3.03, 2.61, 40.54], [5.36, 2.61, 39.02], [4.25, 4.62, 36.17], [3.03, 2.62, 34.79], [5.28, 2.5, 33.17], [0.68, 2.62, 53.92], [6.5, 0.63, 52.41], [1.85, 0.63, 50.89], [0.7, 2.61, 48.01], [6.51, 0.62, 46.49], [1.87, 0.62, 44.97], [0.7, 2.61, 42.06], [6.51, 0.62, 40.54], [1.87, 0.62, 39.02], [0.65, 2.67, 36.2], [6.4, 0.63, 34.83], [1.76, 0.65, 33.34], [4.16, 8.58, 53.92], [3.01, 6.59, 52.41], [5.34, 6.59, 50.89], [4.18, 8.57, 48.01], [3.03, 6.58, 46.49], [5.36, 6.58, 44.97], [4.18, 8.57, 42.06], [3.03, 6.58, 40.54], [5.36, 6.58, 39.02], [4.21, 8.6, 36.01], [3.15, 6.47, 34.57], [5.2, 6.11, 32.82], [0.68, 6.59, 53.92], [6.5, 4.6, 52.41], [1.85, 4.6, 50.89], [0.7, 6.58, 48.01], [6.51, 4.6, 46.49], [1.87, 4.6, 44.97], [0.7, 6.58, 42.06], [6.51, 4.6, 40.54], [1.87, 4.6, 39.02], [0.81, 6.52, 36.02], [6.54, 4.58, 34.57], [1.87, 4.47, 33.03], [4.16, 12.56, 53.92], [3.01, 10.57, 52.41], [5.34, 10.57, 50.89], [4.18, 12.54, 48.01], [3.03, 10.56, 46.49], [5.36, 10.56, 44.97], [4.18, 12.54, 42.06], [3.03, 10.56, 40.54], [5.36, 10.56, 39.02], [4.22, 12.53, 36.16], [3.13, 10.68, 34.54], [5.33, 11.11, 32.82], [0.68, 10.57, 53.92], [6.5, 8.58, 52.41], [1.85, 8.58, 50.89], [0.7, 10.56, 48.01], [6.51, 8.57, 46.49], [1.87, 8.57, 44.97], [0.7, 10.56, 42.06], [6.51, 8.57, 40.54], [1.87, 8.57, 39.02], [0.83, 10.59, 36.08], [6.57, 8.6, 34.65], [2.44, 8.6, 32.77], [0.68, 14.54, 53.92], [6.5, 12.55, 52.41], [1.85, 12.55, 50.89], [0.7, 14.53, 48.01], [6.51, 12.55, 46.49], [1.87, 12.55, 44.97], [0.7, 14.53, 42.06], [6.51, 12.55, 40.54], [1.87, 12.55, 39.02], [0.66, 14.52, 36.24], [6.58, 12.55, 34.68], [1.82, 12.71, 33.05]], "relaxed_positions_A": [[6.97, 1.15, 6.56], [3.48, 1.13, 7.12], [3.48, 4.51, 8.19], [6.97, 3.84, 8.53], [1.8, 1.83, 9.19], [5.16, 1.83, 9.19], [3.48, 7.71, 9.73], [6.97, 7.02, 10.09], [3.48, 2.56, 11.19], [6.97, 2.6, 11.91], [3.48, 5.77, 12.77], [6.97, 5.8, 13.52], [3.48, 1.28, 14.52], [6.97, 0.65, 14.94], [5.23, 6.53, 15.55], [1.74, 6.53, 15.55], [3.48, 4.46, 16.16], [0.0, 3.83, 16.58], [6.97, 7.25, 17.58], [3.48, 7.29, 18.34], [3.48, 2.51, 19.19], [6.97, 2.54, 19.94], [6.97, 5.96, 20.95], [3.48, 5.33, 21.36], [5.23, 3.26, 21.97], [1.74, 3.26, 21.97], [3.48, 1.2, 22.58], [0.0, 0.57, 23.0], [6.97, 3.99, 24.0], [3.48, 4.02, 24.76], [0.0, 7.19, 25.61], [3.38, 7.21, 26.52], [0.05, 2.66, 27.37], [3.54, 2.04, 27.75], [5.38, 15.71, 28.3], [1.72, 15.7, 28.35], [6.89, 5.78, 28.99], [3.44, 5.12, 29.95], [0.1, 0.72, 30.24], [3.68, 0.67, 30.91], [3.48, 9.1, 6.56], [6.97, 9.08, 7.12], [6.97, 12.46, 8.19], [3.48, 11.79, 8.53], [5.28, 9.78, 9.19], [1.68, 9.78, 9.19], [6.97, 15.66, 9.73], [3.48, 14.97, 10.09], [6.97, 10.51, 11.19], [3.48, 10.55, 11.91], [0.0, 13.72, 12.77], [3.48, 13.75, 13.52], [6.97, 9.23, 14.52], [3.48, 8.6, 14.94], [1.74, 14.48, 15.55], [5.23, 14.48, 15.55], [6.97, 12.41, 16.16], [3.48, 11.78, 16.58], [3.48, 15.2, 17.58], [6.97, 15.24, 18.34], [0.0, 10.46, 19.19], [3.48, 10.49, 19.94], [3.48, 13.91, 20.95], [6.97, 13.28, 21.36], [1.74, 11.21, 21.97], [5.23, 11.21, 21.97], [6.97, 9.15, 22.58], [3.48, 8.52, 23.0], [3.48, 11.94, 24.0], [6.97, 11.97, 24.76], [3.48, 15.14, 25.61], [0.05, 15.15, 26.24], [3.37, 10.65, 27.38], [6.81, 10.03, 27.91], [1.52, 7.86, 28.46], [5.27, 7.77, 28.33], [3.53, 13.79, 28.87], [6.82, 13.09, 30.26], [3.31, 8.69, 30.3], [6.69, 8.57, 31.24], [4.17, 0.64, 53.95], [3.02, 14.55, 52.44], [5.34, 14.55, 50.92], [4.19, 0.63, 48.04], [3.03, 14.55, 46.52], [5.36, 14.55, 45.0], [4.19, 0.63, 42.09], [3.03, 14.55, 40.57], [5.36, 14.55, 39.05], [4.16, 0.63, 36.34], [3.02, 14.57, 34.79], [5.33, 14.68, 33.17], [4.17, 4.62, 53.95], [3.02, 2.63, 52.44], [5.34, 2.63, 50.92], [4.19, 4.61, 48.04], [3.03, 2.62, 46.52], [5.36, 2.62, 45.0], [4.19, 4.61, 42.09], [3.03, 2.62, 40.57], [5.36, 2.62, 39.05], [4.25, 4.64, 36.17], [3.03, 2.63, 34.8], [5.29, 2.52, 33.17], [0.69, 2.63, 53.95], [6.5, 0.64, 52.44], [1.86, 0.64, 50.92], [0.7, 2.62, 48.04], [6.52, 0.63, 46.52], [1.88, 0.63, 45.0], [0.7, 2.62, 42.09], [6.52, 0.63, 40.57], [1.88, 0.63, 39.05], [0.65, 2.7, 36.22], [6.42, 0.64, 34.83], [1.8, 0.66, 33.34], [4.17, 8.59, 53.95], [3.02, 6.6, 52.44], [5.34, 6.6, 50.92], [4.19, 8.58, 48.04], [3.03, 6.6, 46.52], [5.36, 6.6, 45.0], [4.19, 8.58, 42.09], [3.03, 6.6, 40.57], [5.36, 6.6, 39.05], [4.2, 8.58, 36.04], [3.18, 6.49, 34.51], [5.23, 6.09, 32.75], [0.69, 6.61, 53.95], [6.5, 4.62, 52.44], [1.86, 4.62, 50.92], [0.7, 6.59, 48.04], [6.52, 4.61, 46.52], [1.88, 4.61, 45.0], [0.7, 6.59, 42.09], [6.52, 4.61, 40.57], [1.88, 4.61, 39.05], [0.82, 6.54, 35.98], [6.54, 4.58, 34.55], [1.89, 4.45, 33.02], [4.17, 12.57, 53.95], [3.02, 10.58, 52.44], [5.34, 10.58, 50.92], [4.19, 12.56, 48.04], [3.03, 10.57, 46.52], [5.36, 10.57, 45.0], [4.19, 12.56, 42.09], [3.03, 10.57, 40.57], [5.36, 10.57, 39.05], [4.24, 12.56, 36.16], [3.15, 10.69, 34.51], [5.35, 11.15, 32.76], [0.69, 10.58, 53.95], [6.5, 8.59, 52.44], [1.86, 8.59, 50.92], [0.7, 10.57, 48.04], [6.52, 8.58, 46.52], [1.88, 8.58, 45.0], [0.7, 10.57, 42.09], [6.52, 8.58, 40.57], [1.88, 8.58, 39.05], [0.8, 10.61, 36.07], [6.54, 8.61, 34.68], [2.46, 8.58, 32.77], [0.69, 14.56, 53.95], [6.5, 12.57, 52.44], [1.86, 12.56, 50.92], [0.7, 14.54, 48.04], [6.52, 12.56, 46.52], [1.88, 12.56, 45.0], [0.7, 14.54, 42.09], [6.52, 12.56, 40.57], [1.88, 12.56, 39.05], [0.66, 14.52, 36.25], [6.57, 12.58, 34.64], [1.82, 12.76, 33.04]], "largest_force_eV_per_A": 0.033}, "notes_on_the_results": {"warnings": ["In r²SCAN's narrower gaps the two crystals' bands overlap, so charge that passes between them may make the offsets too small."]}, "run_times": ["structure search with the learned potential PET-MAD and D3 (176 atoms): 443 s on 16 vCPUs (AMD EPYC).", "r²SCAN+rVV10 potentials and edges of a bulk crystal in our DFT code, 2 runs (3 to 10 atoms): 5 to 10 s each on 16 vCPUs (AMD EPYC, Intel Xeon).", "HSE06 band edges of a bulk crystal in our DFT code, 2 runs (3 to 10 atoms): 6 to 20 s each on 16 vCPUs (AMD EPYC).", "r²SCAN+rVV10 relaxation of a slab in our DFT code, 3 runs (80 to 176 atoms): 96 to 962 s each on 16 vCPUs (AMD EPYC).", "r²SCAN+rVV10 single point of a slab in our DFT code, 3 runs (80 to 176 atoms): 134 to 468 s each on 16 vCPUs (AMD EPYC, Intel Xeon)."]}